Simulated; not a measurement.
{"series": "added H, on bare GaN(10-10)", "what_changes": "the coverage", "about": "These values are gathered from the members' own records, and the series may have further members that aren't given here. A pair of members is compared in the methods that have both. The methods disagree on it if two put it in opposite orders, each by more than any stated margin, and it's otherwise too close to tell if one is within that margin. Signs are counted likewise. A percentage is null where the mean size is within the margin. Agreement between methods doesn't show that they're right.", "quantities": [{"quantity": "the mean energy of 1/2 H₂(g) → H(surface), in eV", "methods_and_checks": ["r²SCAN+rVV10, on the lowest structures that a search on learned potentials and DFT's relaxations found. A mean or a change counts from the starting surface. RPBE, rev-vdW-DF2 and HSE06 are single points on the r²SCAN+rVV10 structures and lattice, and of those only rev-vdW-DF2 has dispersion. The cell keeps the untreated lattice, so a modified layer can be strained. Energies have no zero-point, thermal or spin–orbit terms, and none is a barrier. These values haven't been checked against measurements."], "members": [{"member": "2.0 per nm², or 1/3 for each (1×1) cell of the unreconstructed face", "note": "The added atoms lie on the surface, and break none of its back bonds.", "r²SCAN+rVV10": -0.96, "RPBE": -0.78, "rev-vdW-DF2": -0.86, "HSE06": -0.95}, {"member": "4.1 per nm², or 2/3 for each (1×1) cell of the unreconstructed face", "note": "The added atoms lie on the surface, and break none of its back bonds.", "r²SCAN+rVV10": -1.01, "RPBE": -0.83, "rev-vdW-DF2": -0.92, "HSE06": -1.01}, {"member": "6.1 per nm², or 1 for each (1×1) cell of the unreconstructed face", "note": "The added atoms lie on the surface, and break none of its back bonds.", "r²SCAN+rVV10": -0.97, "RPBE": -0.79, "rev-vdW-DF2": -0.88, "HSE06": -0.97}, {"member": "8.1 per nm², or 4/3 for each (1×1) cell of the unreconstructed face", "note": "The added atoms lie on the surface, and break none of its back bonds.", "r²SCAN+rVV10": -0.98, "RPBE": -0.8, "rev-vdW-DF2": -0.89, "HSE06": -0.98}, {"member": "12.2 per nm², or 2 for each (1×1) cell of the unreconstructed face", "note": "The added atoms lie on the surface, and break none of its back bonds.", "r²SCAN+rVV10": -0.95, "RPBE": -0.76, "rev-vdW-DF2": -0.86, "HSE06": -0.94}, {"member": "18.3 per nm², or 3 for each (1×1) cell of the unreconstructed face", "note": "Back bonds broken in the cell: 4. Added atoms that lie beneath a neighbour, other than H on N, O or a halogen: 1. Atoms other than H, N, O, S and halogens that lie over 1.2 Å from the starting places that they best match: 1 Ga (up to 4.5 Å; 1 lifted by over 1.5 Å, and at most 3.8).", "r²SCAN+rVV10": -0.57, "RPBE": -0.44, "rev-vdW-DF2": -0.51, "HSE06": -0.57}], "agreement": {"margin": 0.03, "all methods": {"on_each_member's_sign": {"agree": 6, "disagree": 0}, "on_each_pair's_order": {"agree": 8, "disagree": 0, "too_close_to_tell": 7}}, "RPBE against r²SCAN+rVV10": {"on_each_member's_sign": {"agree": 6, "disagree": 0}, "on_each_pair's_order": {"agree": 8, "disagree": 0, "too_close_to_tell": 7}, "mean_difference": 0.173, "mean_absolute_difference_as_percent_of_the_mean_size": 19.1, "mean_absolute_difference_in_changes_between_members_as_percent_of_their_mean_size": 13.0}, "rev-vdW-DF2 against r²SCAN+rVV10": {"on_each_member's_sign": {"agree": 6, "disagree": 0}, "on_each_pair's_order": {"agree": 8, "disagree": 0, "too_close_to_tell": 7}, "mean_difference": 0.0867, "mean_absolute_difference_as_percent_of_the_mean_size": 9.6, "mean_absolute_difference_in_changes_between_members_as_percent_of_their_mean_size": 8.7}, "HSE06 against r²SCAN+rVV10": {"on_each_member's_sign": {"agree": 6, "disagree": 0}, "on_each_pair's_order": {"agree": 8, "disagree": 0, "too_close_to_tell": 7}, "mean_difference": 0.00333, "mean_absolute_difference_as_percent_of_the_mean_size": 0.4, "mean_absolute_difference_in_changes_between_members_as_percent_of_their_mean_size": 3.5}}}, {"quantity": "the rise of the vacuum level over the slab's inside, in eV", "methods_and_checks": [{"for": ["2.0 per nm², or 1/3 for each (1×1) cell of the unreconstructed face", "4.1 per nm², or 2/3 for each (1×1) cell of the unreconstructed face", "6.1 per nm², or 1 for each (1×1) cell of the unreconstructed face", "8.1 per nm², or 4/3 for each (1×1) cell of the unreconstructed face", "12.2 per nm², or 2 for each (1×1) cell of the unreconstructed face"], "about": "r²SCAN+rVV10, on the lowest structures that a search on learned potentials and DFT's relaxations found. A mean or a change counts from the starting surface. RPBE, rev-vdW-DF2 and HSE06 are single points on the r²SCAN+rVV10 structures and lattice, and of those only rev-vdW-DF2 has dispersion. The cell keeps the untreated lattice, so a modified layer can be strained. Energies have no zero-point, thermal or spin–orbit terms, and none is a barrier. These values haven't been checked against measurements."}, {"for": ["18.3 per nm², or 3 for each (1×1) cell of the unreconstructed face"], "about": "r²SCAN+rVV10, on the lowest structures that a search on learned potentials and DFT's relaxations found. A mean or a change counts from the starting surface. RPBE, rev-vdW-DF2 and HSE06 are single points on the r²SCAN+rVV10 structures and lattice, and of those only rev-vdW-DF2 has dispersion. The cell keeps the untreated lattice, so a modified layer can be strained. Energies have no zero-point, thermal or spin–orbit terms, and none is a barrier. These values haven't been checked against measurements. A rebuilt layer's shift of levels depends on the structure that its search ended in, which all the methods share. In 76 such layers a second search moved it by a mean 22% (0.24 eV) in r²SCAN+rVV10, and by up to 2 eV, with a change of sign. It moved 78 plain overlayers' shifts by a mean 4%, and seven of those by 0.05 to 0.5 eV."}], "members": [{"member": "2.0 per nm², or 1/3 for each (1×1) cell of the unreconstructed face", "r²SCAN+rVV10": -0.04, "RPBE": -0.03, "rev-vdW-DF2": -0.07, "HSE06": -0.01}, {"member": "4.1 per nm², or 2/3 for each (1×1) cell of the unreconstructed face", "r²SCAN+rVV10": -0.05, "RPBE": -0.02, "rev-vdW-DF2": -0.09, "HSE06": 0.0}, {"member": "6.1 per nm², or 1 for each (1×1) cell of the unreconstructed face", "r²SCAN+rVV10": -0.08, "RPBE": -0.03, "rev-vdW-DF2": -0.14, "HSE06": 0.0}, {"member": "8.1 per nm², or 4/3 for each (1×1) cell of the unreconstructed face", "r²SCAN+rVV10": -0.08, "RPBE": -0.01, "rev-vdW-DF2": -0.14, "HSE06": 0.02}, {"member": "12.2 per nm², or 2 for each (1×1) cell of the unreconstructed face", "r²SCAN+rVV10": -0.1, "RPBE": 0.0, "rev-vdW-DF2": -0.19, "HSE06": 0.04}, {"member": "18.3 per nm², or 3 for each (1×1) cell of the unreconstructed face", "r²SCAN+rVV10": 0.59, "RPBE": 0.69, "rev-vdW-DF2": 0.48, "HSE06": 0.74}], "agreement": {"margin": 0.03, "all methods": {"on_each_member's_sign": {"agree": 1, "disagree": 1, "too_close_to_tell": 4}, "on_each_pair's_order": {"agree": 5, "disagree": 3, "too_close_to_tell": 7}}, "RPBE against r²SCAN+rVV10": {"on_each_member's_sign": {"agree": 1, "disagree": 0, "too_close_to_tell": 5}, "on_each_pair's_order": {"agree": 5, "disagree": 0, "too_close_to_tell": 10}, "mean_difference": 0.06, "mean_absolute_difference_as_percent_of_the_mean_size": 38.3, "mean_absolute_difference_in_changes_between_members_as_percent_of_their_mean_size": 18.9}, "rev-vdW-DF2 against r²SCAN+rVV10": {"on_each_member's_sign": {"agree": 6, "disagree": 0}, "on_each_pair's_order": {"agree": 9, "disagree": 0, "too_close_to_tell": 6}, "mean_difference": -0.065, "mean_absolute_difference_as_percent_of_the_mean_size": 41.5, "mean_absolute_difference_in_changes_between_members_as_percent_of_their_mean_size": 15.3}, "HSE06 against r²SCAN+rVV10": {"on_each_member's_sign": {"agree": 1, "disagree": 1, "too_close_to_tell": 4}, "on_each_pair's_order": {"agree": 5, "disagree": 2, "too_close_to_tell": 8}, "mean_difference": 0.0917, "mean_absolute_difference_as_percent_of_the_mean_size": 58.5, "mean_absolute_difference_in_changes_between_members_as_percent_of_their_mean_size": 24.7}}}, {"quantity": "the mean energy of 1/2 H₂(g) → H(surface), with the RPA, in eV", "methods_and_checks": ["r²SCAN+rVV10, as for the other mean energy. The RPA is exact exchange and the random-phase approximation's correlation on PBEsol's orbitals, in the DFT code, as single points without spin on the r²SCAN+rVV10 structures, and rSE adds renormalised single excitations. The slabs have one shifted k-point, or 2×2 where that needed a large correction, and 10 Å or more of vacuum, and the response a cutoff of 200 eV, with the DFT code's own corrections for the mesh and that cutoff. A 2×2 mesh moved three such energies by at most 2%, and six with large corrections by 1 to 22% (about 0.02 eV at most). 400 eV moved three on Si(100) by about 1%. These values haven't been checked against measurements."], "members": [{"member": "2.0 per nm², or 1/3 for each (1×1) cell of the unreconstructed face", "r²SCAN+rVV10": -0.96, "RPA": -0.87, "RPA+rSE": -0.83}, {"member": "4.1 per nm², or 2/3 for each (1×1) cell of the unreconstructed face", "r²SCAN+rVV10": -1.01, "RPA": -0.93, "RPA+rSE": -0.89}, {"member": "6.1 per nm², or 1 for each (1×1) cell of the unreconstructed face", "r²SCAN+rVV10": -0.97, "RPA": -0.89, "RPA+rSE": -0.85}, {"member": "8.1 per nm², or 4/3 for each (1×1) cell of the unreconstructed face", "r²SCAN+rVV10": -0.98, "RPA": -0.9, "RPA+rSE": -0.86}, {"member": "12.2 per nm², or 2 for each (1×1) cell of the unreconstructed face", "r²SCAN+rVV10": -0.95, "RPA": -0.86, "RPA+rSE": -0.83}, {"member": "18.3 per nm², or 3 for each (1×1) cell of the unreconstructed face", "r²SCAN+rVV10": -0.57, "RPA": -0.48, "RPA+rSE": -0.46}], "agreement": {"margin": 0.03, "all methods": {"on_each_member's_sign": {"agree": 6, "disagree": 0}, "on_each_pair's_order": {"agree": 8, "disagree": 0, "too_close_to_tell": 7}}, "RPA against r²SCAN+rVV10": {"on_each_member's_sign": {"agree": 6, "disagree": 0}, "on_each_pair's_order": {"agree": 8, "disagree": 0, "too_close_to_tell": 7}, "mean_difference": 0.085, "mean_absolute_difference_as_percent_of_the_mean_size": 9.4, "mean_absolute_difference_in_changes_between_members_as_percent_of_their_mean_size": 3.9}, "RPA+rSE against r²SCAN+rVV10": {"on_each_member's_sign": {"agree": 6, "disagree": 0}, "on_each_pair's_order": {"agree": 8, "disagree": 0, "too_close_to_tell": 7}, "mean_difference": 0.12, "mean_absolute_difference_as_percent_of_the_mean_size": 13.2, "mean_absolute_difference_in_changes_between_members_as_percent_of_their_mean_size": 4.3}}}, {"quantity": "the energy to take off NH₃(g), in eV", "methods_and_checks": ["r²SCAN+rVV10. Each value is one local removal from the lowest structure that a search found, with ligands from within 5 Å. What stays behind was only relaxed, so a value is an upper bound, and can jump by several eV between members with the atom that was within reach and how well its hole heals. All the methods share those structures, so their agreement doesn't make such a jump a trend in etching. None has been checked against a measurement. RPBE, rev-vdW-DF2 and HSE06 are single points on the r²SCAN+rVV10 structures and lattice, and of those only rev-vdW-DF2 has dispersion. The cell keeps the untreated lattice, so a modified layer can be strained. Energies have no zero-point, thermal or spin–orbit terms, and none is a barrier."], "members": [{"member": "4.1 per nm², or 2/3 for each (1×1) cell of the unreconstructed face", "note": "Bonds cut: 3 Ga–N, 2 Ga–H and 1 N–H. It had none of its 3 ligands, and took 3 from other atoms.", "r²SCAN+rVV10": 4.12, "RPBE": 2.59, "rev-vdW-DF2": 3.31, "HSE06": 3.73}, {"member": "6.1 per nm², or 1 for each (1×1) cell of the unreconstructed face", "note": "Bonds cut: 3 Ga–N, 2 Ga–H and 1 N–H. It had none of its 3 ligands, and took 3 from other atoms.", "r²SCAN+rVV10": 3.98, "RPBE": 2.44, "rev-vdW-DF2": 3.18, "HSE06": 3.58}, {"member": "8.1 per nm², or 4/3 for each (1×1) cell of the unreconstructed face", "note": "Bonds cut: 2 Ga–H and 3 Ga–N. It had 1 of its 3 ligands, and took 2 from other atoms.", "r²SCAN+rVV10": 4.04, "RPBE": 2.52, "rev-vdW-DF2": 3.27, "HSE06": 3.63}, {"member": "12.2 per nm², or 2 for each (1×1) cell of the unreconstructed face", "note": "Bonds cut: 3 Ga–N and 2 Ga–H. It had 1 of its 3 ligands, and took 2 from other atoms.", "r²SCAN+rVV10": 3.99, "RPBE": 2.47, "rev-vdW-DF2": 3.24, "HSE06": 3.58}, {"member": "18.3 per nm², or 3 for each (1×1) cell of the unreconstructed face", "note": "Bonds cut: 3 Ga–N and 2 Ga–H. It had 1 of its 3 ligands, and took 2 from other atoms.", "r²SCAN+rVV10": 2.62, "RPBE": 1.39, "rev-vdW-DF2": 2.02, "HSE06": 2.26}], "agreement": {"margin": 0.03, "all methods": {"on_each_member's_sign": {"agree": 5, "disagree": 0}, "on_each_pair's_order": {"agree": 8, "disagree": 0, "too_close_to_tell": 2}}, "RPBE against r²SCAN+rVV10": {"on_each_member's_sign": {"agree": 5, "disagree": 0}, "on_each_pair's_order": {"agree": 9, "disagree": 0, "too_close_to_tell": 1}, "mean_difference": -1.47, "mean_absolute_difference_as_percent_of_the_mean_size": 39.1, "mean_absolute_difference_in_changes_between_members_as_percent_of_their_mean_size": 20.6}, "rev-vdW-DF2 against r²SCAN+rVV10": {"on_each_member's_sign": {"agree": 5, "disagree": 0}, "on_each_pair's_order": {"agree": 8, "disagree": 0, "too_close_to_tell": 2}, "mean_difference": -0.746, "mean_absolute_difference_as_percent_of_the_mean_size": 19.9, "mean_absolute_difference_in_changes_between_members_as_percent_of_their_mean_size": 15.4}, "HSE06 against r²SCAN+rVV10": {"on_each_member's_sign": {"agree": 5, "disagree": 0}, "on_each_pair's_order": {"agree": 9, "disagree": 0, "too_close_to_tell": 1}, "mean_difference": -0.394, "mean_absolute_difference_as_percent_of_the_mean_size": 10.5, "mean_absolute_difference_in_changes_between_members_as_percent_of_their_mean_size": 3.9}}}]}